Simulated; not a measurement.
{"material": "Fm-3m HoS(100) on P3₁21 Se(10-10)", "family": "metals on semiconductors and insulators", "design": {"substrate": "Se", "film": "HoS", "fit": 1}, "method": "One abrupt interface between two stoichiometric slabs in vacuum, at 0 K, with the film strained to the substrate. Indices are on the axes of each space group's standard setting. Each crystal was relaxed beforehand in r²SCAN+rVV10 in VASP. The learned potential PET-MAD ranked its faces and endings, and with D3 chose the arrangement, and but for magnetic metals and some other magnets set the film's thinning and inner displacements and each slab's far face, which DFT holds as they are. r²SCAN+rVV10 in our DFT code (PAW, 480 eV, dipole correction) relaxed up to 6 Å on each side of the interface, and the same atoms of each slab alone, for up to three pairs of endings. The values are those of the pair with the highest work of separation less the cost of its two cuts, which is the potential's less what the bare slabs gain in DFT. Band edges are those of the unstrained bulk crystals in HSE06, plus any spin–orbit shift from r²SCAN in VASP, lined up by the atoms' potentials in each slab's middle, and followed to the interface along any field there.", "check_against_measurements": {"summary": "The barriers were compared with published measurements on 249 pairs, whatever face was measured and with a pair's two barriers related by its measured gap, and were 0.45 eV off for electrons and 0.53 for holes (root mean square), with the largest misses on wide gaps. Their differences between two substrates under one metal beat predicting none, though for electrons only narrowly without the gaps of over 5 eV, but those between two metals on one substrate didn't: they were 0.44 eV off against 0.38, though 70% of those measured at 0.2 eV or more had the right sign. The works were compared with those of 62 pairs, mostly from liquid drops on ceramics or glass and then raised by 28% (the median by which the solid metals' calculated surface energies exceed their liquids' measured surface tensions), and were 0.76 J/m² too high on average, most of all on nitrides, SiC and diamond, and their differences were worse than predicting none (1.04 against 0.54 J/m²). The dipole is unchecked. Where two metals' barriers were calculated to differ by 0.65 eV or more, the measured difference was typically a third of that, so a ranking of metals is the calculation's, and may not hold in real contacts. The 25 electron barriers that were calculated at 0.6 eV or less, with 1.5 eV or more for holes, were 0.5 eV too low on average. About a fifth of the library was added after this comparison: most of its magnets, ordered alloys and semimetals, every crystal of over 24 atoms, and those with Pr, Nd or a noble gas. Eleven electron barriers with those metals, seven of them Cr's, were then 0.77 eV off, or 0.43 without Cr on BN, which was 2.2 eV too low. Three more were stopped unfinished.", "properties": {"electron barrier": {"bar": "missed, with an error in a change of substrate of 0.63 eV, against a bar of 0.40 and 1.31 for predicting no change", "least_change_taken_as_resolved": "0.65 eV"}, "hole barrier": {"bar": "missed, with an error in a change of substrate of 0.80 eV, against a bar of 0.40 and 1.71 for predicting no change", "least_change_taken_as_resolved": "0.8 eV"}}, "failed": {"a barrier's change between two metals on one substrate": "an error of 0.44 eV, against a bar of 0.40 and 0.38 for predicting no change", "work of separation": "an error in a change of 1.04 J/m², against a bar of 0.45 and 0.54 for predicting no change"}}, "warnings": ["The 4f electrons of Ho are held in the core, as for a trivalent atom, by pslibrary's PAW files with an added f projector that was set by agreement with VASP.", "Nothing tests how far the two crystals would react in time, or whether this interface could be grown. Other faces, endings or oxygen contents can give very different values."], "caution": "Some of these results are doubtful; see the notes after them.", "substrate": {"formula": "Se", "space_group": "P3_121", "lattice_lengths_A": [4.312, 4.312, 5.031], "face": "(10-10)", "cells_in_the_ending": 1, "outer_planes_before_relaxing": "Se, Se at 0.9 Å, Se at 1.7 Å", "hse06_gap_eV": 1.57, "r2scan_rvv10_gap_without_spin_orbit_coupling_eV": 1.09, "spin_orbit_coupling_included": true, "bare_ionisation_energy_eV": 5.42, "bare_electron_affinity_eV": 3.85}, "film": {"formula": "HoS", "space_group": "Fm-3m", "lattice_lengths_A": [5.457, 5.457, 5.457], "face": "(100)", "cells_in_the_ending": 1, "outer_planes_before_relaxing": "HoS, HoS at 2.7 Å", "on_the_relaxed_bare_face": "each element's outermost atom lies at a depth of 0.0 Å for S and 0.4 Å for Ho", "note": "The lattice lengths are the unstrained crystal's, and the bare levels the strained film's.", "bare_work_function_eV": 2.45}, "fit": "9 cells of HoS(100) on 6 of Se(10-10), with [01-3] along [1-210], in 130.2 Å² and 198 atoms; the film is strained by +1.7% and −4.5% in the plane and +0.5% along its normal", "values": {"electron_barrier_eV": 0.85, "hole_barrier_eV": 0.72, "work_of_separation_J_per_m2": 2.04, "shortest_distance_across_A": 2.74, "interface_dipole_eV": -2.25}, "standard_errors": {}, "definitions": {"electron_barrier_eV": "The substrate's conduction edge less the Fermi level.", "hole_barrier_eV": "The Fermi level less the substrate's valence edge.", "work_of_separation_J_per_m2": "The energy to part the interface into two relaxed slabs, with the film still strained.", "shortest_distance_across_A": "The shortest distance between an atom of the substrate and one of the film.", "interface_dipole_eV": "How far joining raises the film's levels against the substrate's, from where a common vacuum level puts them."}, "search": ["the learned potential PET-MAD, with D3's dispersion, relaxed 32 placings, and has a work of separation of 2.13 J/m² for this one", "Se ends, before relaxing and in one cell of its face, in Se, Se at 0.9 Å, Se at 1.7 Å", "HoS ends, before relaxing and in one cell of its face, in HoS, HoS at 2.7 Å", "the potential has no spin, and was given Y in place of Ho"], "other_endings": [], "bonding": "shortest distance across 2.74 Å (Ho–Se, the film's atom first); contacts within 1.17 times their covalent radii and 0.7 Å of both atoms' shortest: Ho–Se 21.5 per nm² at 2.74–3.18 Å", "structure": {"cell_A": [[-8.624, 0.0, 0.0], [-4.312, -15.094, 0.0], [0.0, 0.0, 48.0]], "symbols": "Se Se Se Se Se Se Se Se Se Se Se Se Se Se Se Se Se Se Se Se Se Se Se Se Se Se Se Se Se Se Se Se Se Se Se Se Se Se Se Se Se Se Se Se Se Se Se Se Se Se Se Se Se Se Se Se Se Se Se Se Se Se Se Se Se Se Se Se Se Se Se Se Se Se Se Se Se Se Se Se Se Se Se Se Se Se Se Se Se Se Se Se Se Se Se Se Se Se Se Se Se Se Se Se Se Se Se Se Ho S Ho S Ho S Ho S Ho S Ho S Ho S Ho S Ho S Ho S Ho S Ho S Ho S Ho S Ho S Ho S Ho S Ho S Ho S Ho S Ho S Ho S Ho S Ho S Ho S Ho S Ho S Ho S Ho S Ho S Ho S Ho S Ho S Ho S Ho S Ho S Ho S Ho S Ho S Ho S Ho S Ho S Ho S Ho S Ho S", "substrate_atoms": 108, "positions_from_the_learned_potential_A": [[-6.02, -10.17, 6.6], [-7.44, -8.46, 7.38], [-6.0, -6.8, 8.3], [-8.17, -10.08, 10.48], [-5.29, -8.39, 11.33], [-8.13, -6.71, 12.18], [-5.98, -10.06, 14.21], [-7.45, -8.39, 15.06], [-5.98, -6.71, 15.91], [-8.13, -10.06, 17.94], [-5.29, -8.39, 18.79], [-8.13, -6.71, 19.64], [-5.98, -10.06, 21.68], [-7.41, -8.38, 22.58], [-5.98, -6.68, 23.38], [-9.56, -8.59, 25.21], [-7.05, -9.18, 27.37], [-7.12, -6.7, 27.09], [-6.02, -5.14, 6.6], [-7.44, -3.43, 7.38], [-6.0, -1.77, 8.3], [-8.17, -5.04, 10.48], [-5.29, -3.35, 11.33], [-8.13, -1.68, 12.18], [-5.98, -5.03, 14.21], [-7.45, -3.35, 15.06], [-5.98, -1.68, 15.91], [-8.13, -5.03, 17.94], [-5.29, -3.35, 18.79], [-8.13, -1.68, 19.64], [-5.98, -5.03, 21.68], [-7.48, -3.4, 22.56], [-6.07, -1.67, 23.37], [-6.95, -4.16, 26.89], [-5.33, -1.41, 27.33], [-8.38, -0.8, 27.01], [-10.33, -10.17, 6.6], [-3.13, -8.46, 7.38], [-10.32, -6.8, 8.3], [-3.86, -10.08, 10.48], [-9.61, -8.39, 11.33], [-3.82, -6.71, 12.18], [-10.29, -10.06, 14.21], [-3.14, -8.39, 15.06], [-10.29, -6.71, 15.91], [-3.82, -10.06, 17.94], [-9.61, -8.39, 18.79], [-3.82, -6.71, 19.64], [-10.29, -10.06, 21.68], [-3.22, -8.47, 22.52], [-10.41, -6.9, 23.56], [-4.24, -8.01, 27.15], [-10.46, -7.62, 27.13], [-3.47, -4.76, 27.06], [-1.71, -5.14, 6.6], [-3.13, -3.43, 7.38], [-1.69, -1.77, 8.3], [-3.86, -5.04, 10.48], [-0.98, -3.35, 11.33], [-3.82, -1.68, 12.18], [-1.66, -5.03, 14.21], [-3.14, -3.35, 15.06], [-1.66, -1.68, 15.91], [-3.82, -5.03, 17.94], [-0.98, -3.35, 18.79], [-3.82, -1.68, 19.64], [-1.66, -5.03, 21.68], [-2.99, -3.4, 22.61], [-1.43, -1.7, 23.27], [-4.29, -2.95, 25.85], [-9.31, -4.12, 27.17], [-2.13, -0.85, 27.25], [-1.71, -0.11, 6.6], [-7.44, -13.5, 7.38], [-6.0, -11.83, 8.3], [-3.86, -0.01, 10.48], [-5.29, -13.42, 11.33], [-8.13, -11.74, 12.18], [-1.66, 0.0, 14.21], [-7.45, -13.42, 15.06], [-5.98, -11.74, 15.91], [-3.82, 0.0, 17.94], [-5.29, -13.42, 18.79], [-8.13, -11.74, 19.64], [-1.66, 0.0, 21.68], [-7.43, -13.4, 22.63], [-5.99, -11.67, 23.41], [-7.17, -14.71, 25.21], [-5.84, -12.2, 27.18], [-8.17, -11.54, 26.93], [-6.02, -0.11, 6.6], [-11.75, -13.5, 7.38], [-10.32, -11.83, 8.3], [-8.17, -0.01, 10.48], [-9.61, -13.42, 11.33], [-3.82, -11.74, 12.18], [-5.98, 0.0, 14.21], [-11.76, -13.42, 15.06], [-10.29, -11.74, 15.91], [-8.13, 0.0, 17.94], [-9.61, -13.42, 18.79], [-3.82, -11.74, 19.64], [-5.98, 0.0, 21.68], [-11.72, -13.41, 22.6], [-10.33, -11.7, 23.41], [-11.83, -13.17, 27.04], [-9.04, -13.73, 26.17], [-11.17, -10.88, 27.12], [-4.79, -14.28, 41.05], [-7.42, -13.44, 41.4], [-7.42, -13.44, 38.5], [-4.79, -14.28, 38.41], [-4.79, -14.28, 35.69], [-7.42, -13.44, 35.69], [-7.44, -13.44, 32.93], [-4.81, -14.27, 32.88], [-4.9, -14.17, 29.11], [-7.49, -13.43, 30.16], [-6.71, -10.92, 41.05], [-9.34, -10.09, 41.4], [-9.34, -10.09, 38.5], [-6.7, -10.92, 38.41], [-6.7, -10.92, 35.69], [-9.34, -10.08, 35.69], [-9.34, -10.09, 32.95], [-6.7, -10.92, 32.83], [-6.67, -10.87, 29.54], [-9.31, -10.11, 30.21], [-10.06, -12.6, 41.05], [-4.07, -11.76, 41.4], [-4.07, -11.76, 38.5], [-10.06, -12.6, 38.41], [-10.06, -12.6, 35.69], [-4.07, -11.76, 35.69], [-4.06, -11.76, 32.95], [-10.06, -12.6, 32.89], [-10.02, -12.56, 29.08], [-4.05, -11.77, 30.24], [-8.62, -7.57, 41.05], [-2.63, -6.73, 41.4], [-2.63, -6.73, 38.5], [-8.62, -7.57, 38.41], [-8.62, -7.57, 35.69], [-2.63, -6.73, 35.69], [-2.63, -6.73, 32.92], [-8.61, -7.57, 32.86], [-8.48, -7.61, 29.36], [-2.57, -6.77, 30.19], [-3.35, -9.25, 41.05], [-5.99, -8.41, 41.4], [-5.99, -8.41, 38.5], [-3.35, -9.25, 38.41], [-3.35, -9.25, 35.69], [-5.99, -8.41, 35.69], [-5.97, -8.4, 32.98], [-3.34, -9.25, 32.88], [-3.27, -9.29, 29.37], [-5.86, -8.31, 30.32], [-1.91, -4.22, 41.05], [-4.55, -3.38, 41.4], [-4.55, -3.38, 38.5], [-1.91, -4.22, 38.41], [-1.91, -4.21, 35.69], [-4.55, -3.38, 35.69], [-4.57, -3.38, 32.94], [-1.92, -4.21, 32.83], [-1.92, -4.24, 29.59], [-4.6, -3.46, 30.21], [-5.27, -5.89, 41.05], [-7.9, -5.06, 41.4], [-7.9, -5.05, 38.5], [-5.27, -5.89, 38.41], [-5.27, -5.89, 35.69], [-7.9, -5.05, 35.69], [-7.89, -5.05, 32.93], [-5.26, -5.89, 32.92], [-5.28, -5.88, 28.97], [-7.86, -5.05, 30.23], [-3.83, -0.86, 41.05], [-6.47, -0.02, 41.4], [-6.46, -0.02, 38.5], [-3.83, -0.86, 38.41], [-3.83, -0.86, 35.69], [-6.47, -0.02, 35.69], [-6.49, -0.01, 32.87], [-3.85, -0.86, 32.79], [-3.86, -0.91, 29.68], [-10.82, -15.07, 30.11], [-7.18, -2.54, 41.05], [-1.2, -1.7, 41.4], [-1.19, -1.7, 38.5], [-7.18, -2.54, 38.41], [-7.18, -2.54, 35.69], [-1.2, -1.7, 35.69], [-1.2, -1.69, 32.96], [-7.19, -2.53, 32.89], [-7.33, -2.53, 29.08], [-1.19, -1.66, 30.24]], "relaxed_positions_A": [[-6.02, -10.17, 6.6], [-7.44, -8.46, 7.38], [-6.0, -6.8, 8.3], [-8.17, -10.08, 10.48], [-5.29, -8.39, 11.33], [-8.13, -6.71, 12.18], [-5.98, -10.06, 14.21], [-7.45, -8.39, 15.06], [-5.98, -6.71, 15.91], [-8.13, -10.06, 17.94], [-5.29, -8.39, 18.79], [-8.13, -6.71, 19.64], [-5.98, -10.06, 21.68], [-7.45, -8.38, 22.55], [-6.04, -6.68, 23.39], [-9.68, -8.8, 25.26], [-7.02, -9.39, 27.38], [-7.2, -6.98, 27.15], [-6.02, -5.14, 6.6], [-7.44, -3.43, 7.38], [-6.0, -1.77, 8.3], [-8.17, -5.04, 10.48], [-5.29, -3.35, 11.33], [-8.13, -1.68, 12.18], [-5.98, -5.03, 14.21], [-7.45, -3.35, 15.06], [-5.98, -1.68, 15.91], [-8.13, -5.03, 17.94], [-5.29, -3.35, 18.79], [-8.13, -1.68, 19.64], [-5.98, -5.03, 21.68], [-7.48, -3.39, 22.52], [-6.11, -1.65, 23.4], [-6.85, -4.21, 27.03], [-5.38, -1.3, 27.51], [-8.52, -0.91, 27.12], [-10.33, -10.17, 6.6], [-3.13, -8.46, 7.38], [-10.32, -6.8, 8.3], [-3.86, -10.08, 10.48], [-9.61, -8.39, 11.33], [-3.82, -6.71, 12.18], [-10.29, -10.06, 14.21], [-3.14, -8.39, 15.06], [-10.29, -6.71, 15.91], [-3.82, -10.06, 17.94], [-9.61, -8.39, 18.79], [-3.82, -6.71, 19.64], [-10.29, -10.06, 21.68], [-3.11, -8.37, 22.49], [-10.21, -6.82, 23.47], [-4.22, -7.82, 27.09], [-10.41, -7.67, 27.11], [-3.45, -4.6, 27.12], [-1.71, -5.14, 6.6], [-3.13, -3.43, 7.38], [-1.69, -1.77, 8.3], [-3.86, -5.04, 10.48], [-0.98, -3.35, 11.33], [-3.82, -1.68, 12.18], [-1.66, -5.03, 14.21], [-3.14, -3.35, 15.06], [-1.66, -1.68, 15.91], [-3.82, -5.03, 17.94], [-0.98, -3.35, 18.79], [-3.82, -1.68, 19.64], [-1.66, -5.03, 21.68], [-3.05, -3.38, 22.63], [-1.46, -1.71, 23.28], [-4.33, -2.75, 25.93], [-9.27, -4.21, 27.26], [-2.28, -0.8, 27.37], [-1.71, -0.11, 6.6], [-7.44, -13.5, 7.38], [-6.0, -11.83, 8.3], [-3.86, -0.01, 10.48], [-5.29, -13.42, 11.33], [-8.13, -11.74, 12.18], [-1.66, 0.0, 14.21], [-7.45, -13.42, 15.06], [-5.98, -11.74, 15.91], [-3.82, 0.0, 17.94], [-5.29, -13.42, 18.79], [-8.13, -11.74, 19.64], [-1.66, 0.0, 21.68], [-7.41, -13.36, 22.6], [-5.95, -11.65, 23.43], [-7.26, -14.57, 25.0], [-6.09, -12.32, 27.25], [-8.42, -11.76, 27.06], [-6.02, -0.11, 6.6], [-11.75, -13.5, 7.38], [-10.32, -11.83, 8.3], [-8.17, -0.01, 10.48], [-9.61, -13.42, 11.33], [-3.82, -11.74, 12.18], [-5.98, 0.0, 14.21], [-11.76, -13.42, 15.06], [-10.29, -11.74, 15.91], [-8.13, 0.0, 17.94], [-9.61, -13.42, 18.79], [-3.82, -11.74, 19.64], [-5.98, 0.0, 21.68], [-11.74, -13.42, 22.56], [-10.33, -11.71, 23.41], [-11.9, -13.29, 27.15], [-9.25, -13.82, 25.71], [-11.28, -10.96, 27.17], [-4.85, -14.3, 41.04], [-7.48, -13.46, 41.4], [-7.48, -13.46, 38.5], [-4.85, -14.3, 38.4], [-4.85, -14.3, 35.69], [-7.48, -13.46, 35.69], [-7.5, -13.46, 32.95], [-4.86, -14.29, 32.9], [-5.01, -14.22, 29.18], [-7.59, -13.46, 30.24], [-6.76, -10.95, 41.04], [-9.4, -10.11, 41.4], [-9.4, -10.11, 38.5], [-6.76, -10.95, 38.4], [-6.76, -10.95, 35.69], [-9.4, -10.11, 35.69], [-9.4, -10.11, 32.96], [-6.77, -10.94, 32.84], [-6.79, -10.9, 29.66], [-9.44, -10.1, 30.24], [-10.12, -12.63, 41.04], [-4.13, -11.79, 41.4], [-4.13, -11.79, 38.5], [-10.12, -12.63, 38.4], [-10.12, -12.62, 35.69], [-4.13, -11.79, 35.69], [-4.14, -11.78, 32.95], [-10.13, -12.62, 32.89], [-10.21, -12.58, 29.26], [-4.18, -11.76, 30.26], [-8.68, -7.59, 41.04], [-2.69, -6.76, 41.4], [-2.69, -6.76, 38.5], [-8.68, -7.59, 38.4], [-8.68, -7.59, 35.69], [-2.69, -6.75, 35.69], [-2.68, -6.76, 32.93], [-8.67, -7.6, 32.88], [-8.58, -7.63, 29.43], [-2.63, -6.79, 30.2], [-3.41, -9.27, 41.04], [-6.05, -8.43, 41.4], [-6.04, -8.43, 38.5], [-3.41, -9.27, 38.4], [-3.41, -9.27, 35.69], [-6.05, -8.43, 35.69], [-6.03, -8.43, 32.96], [-3.4, -9.27, 32.91], [-3.42, -9.28, 29.27], [-5.94, -8.33, 30.31], [-1.97, -4.24, 41.04], [-4.61, -3.4, 41.4], [-4.61, -3.4, 38.5], [-1.97, -4.24, 38.4], [-1.97, -4.24, 35.69], [-4.61, -3.4, 35.69], [-4.61, -3.41, 32.94], [-1.96, -4.24, 32.85], [-1.95, -4.25, 29.67], [-4.65, -3.51, 30.26], [-5.33, -5.92, 41.04], [-7.96, -5.08, 41.4], [-7.96, -5.08, 38.5], [-5.33, -5.92, 38.4], [-5.33, -5.92, 35.69], [-7.96, -5.08, 35.69], [-7.94, -5.08, 32.95], [-5.31, -5.92, 32.95], [-5.33, -5.89, 28.91], [-7.93, -5.1, 30.28], [-3.89, -0.89, 41.04], [-6.52, -0.05, 41.4], [-6.52, -0.05, 38.5], [-3.89, -0.89, 38.4], [-3.89, -0.88, 35.69], [-6.52, -0.05, 35.69], [-6.54, -0.04, 32.91], [-3.9, -0.89, 32.83], [-3.88, -0.96, 29.83], [-10.9, -15.12, 30.2], [-7.24, -2.56, 41.04], [-1.25, -1.73, 41.4], [-1.25, -1.72, 38.5], [-7.24, -2.56, 38.4], [-7.24, -2.56, 35.69], [-1.25, -1.72, 35.69], [-1.26, -1.72, 32.98], [-7.24, -2.56, 32.92], [-7.37, -2.57, 29.16], [-1.22, -1.71, 30.31]], "largest_force_eV_per_A": 0.043}, "notes_on_the_results": {"known_limit": "Against measurements of liquid metals on crystals with a gap, this method's works of separation did worse than predicting no change. They are those of ideal, clean faces, and can be many times the measured ones, above all on diamond, SiC and nitrides. Where our DFT code holds a lanthanide's 4f shell in the core, it uses pslibrary's PAW files with an added f projector. That projector was set by agreement with VASP, so a repeat in VASP isn't wholly independent. ", "warnings": ["The joined cell has rearranged, moving an atom of Se in Se by 2.8 Å and an atom of Ho in HoS by 1.3 Å, and another search could end elsewhere.", "The crystals have begun to react or mix, and the values include that. These atoms have lost at least half of their shortest bonds to their own crystal, and are bonded to the other: 1 Se of Se (from Se to Ho)."]}, "run_times": ["structure search with the learned potential PET-MAD and D3 (198 atoms): 460 s on 16 vCPUs (Intel Xeon).", "r²SCAN+rVV10 potentials and edges of a bulk crystal in our DFT code (3 atoms): 14 s on 16 vCPUs (Intel Xeon).", "HSE06 band edges of a bulk crystal in our DFT code (3 atoms): 12 s on 16 vCPUs (AMD EPYC).", "r²SCAN+rVV10 relaxation of a slab in our DFT code, 3 runs (90 to 198 atoms): 67 to 1,893 s each on 16 vCPUs (AMD EPYC).", "r²SCAN+rVV10 single point of a slab in our DFT code, 3 runs (90 to 198 atoms): 28 to 957 s each on 16 vCPUs (AMD EPYC)."]}